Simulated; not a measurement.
{"series": "Adsorption of chlorinating gases on β-Si₃N₄(0001) with 6.0 NH₂ and 6.0 NH per nm², beyond DFT", "what_changes": "the gas", "about": "These values are gathered from the members' own records, and the series may have further members that aren't given here. A pair of members is compared in the methods that have both. The methods disagree on it if two put it in opposite orders, each by more than any stated margin, and it's otherwise too close to tell if one is within that margin. Signs are counted likewise. A percentage is null where the mean size is within the margin. Agreement between methods doesn't show that they're right.", "quantities": [{"quantity": "adsorption energy, in eV", "methods_and_checks": ["Plane-wave PAW DFT, with one adsorbate in a periodic slab's cell. A learned potential proposed the poses, r²SCAN+rVV10 relaxed the best, and the other functionals took its lowest structure, which they relaxed again on metals and left as it was elsewhere, so another form may be lower in them. Each value is for the lowest structure found in which the adsorbate stays whole, counted from the clean slab and the free adsorbate, and is negative for binding. A member that reacted in every start, or in effect in its lowest structure, is missing. Reactions weren't searched for and no barrier was calculated, so a member with no remark on a lower product may be only metastable too. Members can also differ in their cell, as each one's coverage shows, and unlike surfaces in their slab's thickness and in how fully they're ended. The methods beyond DFT are single points on r²SCAN+rVV10's structures. The RPA takes the whole slab and PBEsol's orbitals, and rSE adds renormalised single excitations. A CCSD(T)-corrected value is RPA+rSE's on the slab, or failing that r²SCAN+rVV10's, plus CCSD(T)'s difference from it on a capped cluster."], "members": [{"member": "HCl", "note": "0.7 per nm²; no bond to the surface; the search also met a lower product of a reaction, at -1.07 eV in r²SCAN+rVV10; in r²SCAN+rVV10 its class is unchecked against measurements; in CCSD(T) its class is unchecked against measurements", "CCSD(T)-corrected": -0.13, "RPA+rSE": -0.13, "RPA": -0.09, "r²SCAN+rVV10": -0.14, "rev-vdW-DF2": -0.13, "RPBE-D3": -0.15, "HSE06-D3": -0.16, "ωB97M-V": -0.14}, {"member": "BCl3", "note": "0.7 per nm²; B bonded to the surface's N at 1.57 Å, hydrogen-bonded; in r²SCAN+rVV10 its class is unchecked against measurements; in CCSD(T) its class is unchecked against measurements", "CCSD(T)-corrected": -1.64, "RPA+rSE": -1.59, "RPA": -1.51, "r²SCAN+rVV10": -1.67, "rev-vdW-DF2": -1.53, "RPBE-D3": -1.55, "HSE06-D3": -1.82, "ωB97M-V": -1.73}], "agreement": {"margin": 0.05, "all methods": {"on_each_member's_sign": {"agree": 2, "disagree": 0}, "on_each_pair's_order": {"agree": 1, "disagree": 0}}, "RPA+rSE against CCSD(T)-corrected": {"on_each_member's_sign": {"agree": 2, "disagree": 0}, "on_each_pair's_order": {"agree": 1, "disagree": 0}, "mean_difference": 0.025, "mean_absolute_difference_as_percent_of_the_mean_size": 2.8, "mean_absolute_difference_in_changes_between_members_as_percent_of_their_mean_size": 3.3}, "RPA against CCSD(T)-corrected": {"on_each_member's_sign": {"agree": 2, "disagree": 0}, "on_each_pair's_order": {"agree": 1, "disagree": 0}, "mean_difference": 0.085, "mean_absolute_difference_as_percent_of_the_mean_size": 9.6, "mean_absolute_difference_in_changes_between_members_as_percent_of_their_mean_size": 6.0}, "r²SCAN+rVV10 against CCSD(T)-corrected": {"on_each_member's_sign": {"agree": 2, "disagree": 0}, "on_each_pair's_order": {"agree": 1, "disagree": 0}, "mean_difference": -0.02, "mean_absolute_difference_as_percent_of_the_mean_size": 2.3, "mean_absolute_difference_in_changes_between_members_as_percent_of_their_mean_size": 1.3}, "rev-vdW-DF2 against CCSD(T)-corrected": {"on_each_member's_sign": {"agree": 2, "disagree": 0}, "on_each_pair's_order": {"agree": 1, "disagree": 0}, "mean_difference": 0.055, "mean_absolute_difference_as_percent_of_the_mean_size": 6.2, "mean_absolute_difference_in_changes_between_members_as_percent_of_their_mean_size": 7.3}, "RPBE-D3 against CCSD(T)-corrected": {"on_each_member's_sign": {"agree": 2, "disagree": 0}, "on_each_pair's_order": {"agree": 1, "disagree": 0}, "mean_difference": 0.035, "mean_absolute_difference_as_percent_of_the_mean_size": 6.2, "mean_absolute_difference_in_changes_between_members_as_percent_of_their_mean_size": 7.3}, "HSE06-D3 against CCSD(T)-corrected": {"on_each_member's_sign": {"agree": 2, "disagree": 0}, "on_each_pair's_order": {"agree": 1, "disagree": 0}, "mean_difference": -0.105, "mean_absolute_difference_as_percent_of_the_mean_size": 11.9, "mean_absolute_difference_in_changes_between_members_as_percent_of_their_mean_size": 9.9}, "ωB97M-V against CCSD(T)-corrected": {"on_each_member's_sign": {"agree": 2, "disagree": 0}, "on_each_pair's_order": {"agree": 1, "disagree": 0}, "mean_difference": -0.05, "mean_absolute_difference_as_percent_of_the_mean_size": 5.6, "mean_absolute_difference_in_changes_between_members_as_percent_of_their_mean_size": 5.3}}}]}